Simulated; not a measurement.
{"film": "amorphous In–Ga–Zn oxide (In:Ga:Zn = 5:1:3)", "defect": "one added O", "series": "Added O atoms in amorphous In–Ga–Zn oxide (In:Ga:Zn = 5:1:3), from site to site", "method": "Plane-wave PAW DFT in our DFT code, at the one k-point (¼, ¼, ¼) and at the film's own fixed lattice. r²SCAN found the structures, with the middle of a smooth cutoff at 330 eV in the searches and then at 540 eV. HSE06, DD-PBE0 and HISS are single points at those structures, at 510 eV. DD-PBE0 has 1/ε∞ = 0.255 of exact exchange, by the film's calculated ε∞, and HISS is a double range-separated hybrid. An even number of electrons was relaxed without spin, and then tested for a lower magnetic state in r²SCAN, but in the hybrids only at a peroxide's saddles with a narrow gap. \"HSE06, relaxed\" is no single point, but has each structure converged again in HSE06. At each charge DFT relaxed starting structures about the site. Where a first round of those gave a form of the wanted sort, with an even number of electrons, a learned potential proposed more. The lowest form of that sort was taken, which needn't be the lowest in the cell. Where hops were searched, it then settled, step by step, into any lower minimum that it reaches with its charge kept, either over less than 0.2 eV or, if that minimum is no hop away, by a way no higher than its lowest hop. The film wasn't annealed about it. At −2 the added O is an oxide ion like the rest, and is taken to be the one that is left over when all O are matched to the perfect film's sites by the least movement. At 0 two O are bonded, as a peroxide. The first starts lay within about 3.5 Å of the chosen O, and were followed wherever they relaxed to. The charge −1, which has one hole within 4.2 Å of the added O, was searched from their forms. A single hole counts as trapped if two atoms have at least 0.45 of its spin in r²SCAN, by Hirshfeld's moments. r²SCAN tends to spread a hole, and to distort the film too little about it. It may find none where a hybrid would, and the hybrids' single points may bind one too weakly. That, or a missed form, would make the correlation energy U too low. So a hole was also relaxed in HSE06 directly, with the metals pushed back from one O near the defect, and the spin set there. It began from r²SCAN's lowest minimum, or from the form with no hole, and r²SCAN's starts may include its result. In \"HSE06, relaxed\", levels and comparisons between sites take the lower of the two forms, unless that hole went over 4.2 Å away. Where it's over 0.1 eV the lower, those comparisons leave out the other methods' values that involve this charge, as a film's means always do. They leave out those values in every method where HSE06's hole didn't stay at the defect, and r²SCAN's lies over 0.2 eV above one that spread or went elsewhere. A hop moves the defect by over 1.5 Å, or changes which anions are bonded to each other. It keeps its charge all the way, and in r²SCAN has a barrier back of at least 0.15 eV. Ways on which the charge leaves for a band weren't aimed at, and don't count. An oxide ion often moves by pushing on the next, so any O within 3 Å of it may make that move. But where the spare's own place moves no more than 1.5 Å, it's called a rearrangement, and isn't ranked among the ion's hops. A peroxide's paths were searched without spin, so a lower one on which its two holes part would be missed. A hop's barrier is r²SCAN's highest saddle over the start, with no zero-point energy or correction for images. Where it has several, those within 0.1 eV of that one were tested too, and some lower ones, as where its prefactor is large. So was every saddle at which a peroxide's bond is over 1.6 Å long, or shared with a third O, as the hybrids raise those. Its rate adds the waiting time over any of them that lengthens the wait by a quarter or more in some method. An untested one may still be the slowest. A rate is along that one way, and counts no time in any minimum but the start. A hop's end may fall further. A single hop may be undone, so these aren't the activation energies of diffusion. Climbing-image nudged elastic bands (NEBs) ran towards the likeliest neighbouring minima. A saddle was sought at each hump, and any that converged was relaxed down both sides, until saddles, or NEBs with no hump, joined the two ends, or a few rounds had run. The lowest hops found are given, with each sort of end in turn. Rates are from harmonic transition-state theory with quantum modes and no thermal expansion, times Skodje and Truhlar's tunnelling factor for a parabolic barrier. A prefactor is one saddle's rate divided by exp(−barrier/kT), so it includes the zero-point energy, which the barrier leaves out. Every method's rate has r²SCAN's prefactor, in which any other mode within 15 cm⁻¹ of zero counts as 15. The modes are the whole cell's, at the lower cutoff. Structures and charges are r²SCAN's. A way that was still unjoined after a few rounds of NEBs was dropped, unless those put it under every joined hop, in which case more were run. In, Ga and Zn count as bonded to O, F or N within 2.65, 2.35 and 2.5 Å, and to Cl within 0.35 more. Two anions are bonded within 2.1 Å, or 2.3 with Cl. A metal's count of O leaves out an added O₂. Its bond to O is broken or made if it passes that length by 0.15 Å on both sides.", "film's_making": "The film is modelled by 6 cubic, periodic and stoichiometric cells of 168 atoms, with no surface and no hydrogen of their own. A learned potential cooled each from a melt, at 10 K/ps from 1,900 to 700 K, at no pressure. 2 more of this film's cells were dropped for beginning to crystallise. r²SCAN relaxed the cells to zero pressure, though a cube keeps a shear stress of about 1 GPa, and aged them: it put a vacancy (neutral, and +2) or a proton at each O, or a hydride beside each metal atom, relaxed, undid that and relaxed again, and kept any form that was over 0.04 eV lower with no O–O or metal–metal bond. A wider search can still find lower ones. A sputtered or ALD film isn't made so, and its structure may differ.", "known_errors": "At 14 sites of seven such defects in two compositions, r²SCAN's search was repeated with about twice the starts and paths. Two, of F and Cl in an O's place, found lower starts and hadn't ended. Of the others' 14 lowest barriers, eight stayed within 0.05 eV, and six fell, by 3 to 23%, so a lower hop is often missed. Converged again in cells four times as large, in r²SCAN at the lower cutoff, 13 barriers moved by 0.06 eV (root mean square; 4% of their mean), and one of them by about 20%. Another, which moves 26 atoms, didn't converge there. At the same structures, 94 r²SCAN barriers, none of them O₂'s, differed in VASP by 0.05 eV (root mean square; 4% of their mean), and the oxide ion's by 9%. Against the RPA at the same structures, 131 barriers of F, Cl, N₂ and the oxide ion differed by 8% in r²SCAN, 4% in HSE06, 5% in DD-PBE0 and 14% in HISS (root mean squares, over their mean of 1.3 eV). But 31 of a peroxide were on average 5% under the RPA's in r²SCAN, and 28% over it in HSE06, 33% in DD-PBE0 and 55% in HISS. These defects' prefactors weren't tested, and nor was the harmonic approximation.", "lab_check": "We know of no measured barrier or rate that is surely this defect's, so these values are unchecked.", "cell": {"atoms": "In40 Ga8 Zn24 O96", "side_Å": 12.96, "film's_density_g/cm³": 6.31}, "site": "cell 3, site 164, an O that was chosen at random, apart from its cell's others", "charges": [{"charge": "−2", "start": {"it_is": "an oxide ion", "its_anions": [{"atom": "O", "its_metals_(and_how_many_O_each_has)": "Zn at 1.96 Å (4 O), Zn at 1.97 Å (4 O), In at 2.14 Å (6 O), In at 2.18 Å (6 O)", "Bader_charge_e": -1.3}]}, "other_charges'_lowest_forms,_with_electrons_at_the_conduction_edge": {"0": {"away_Å": 2.8, "over_this_start,_with_that_move_but_no_barrier_eV": {"r²SCAN": 1.4, "HSE06": 1.6, "DD-PBE0": 2.24, "HISS": 2.41, "HSE06, relaxed": 1.69}}, "−1": {"away_Å": 0.0, "over_this_start,_with_that_move_but_no_barrier_eV": {"HSE06, relaxed": 1.42}}}, "search": "22 relaxations at neighbouring places, 19 NEBs and 22 saddles, some of which may be the same", "hops": [{"hop": "the spare oxide ion moves on", "the_spare's_place_moves,_whichever_O_takes_it,_by_Å": 3.95, "saddles_on_the_way": 2, "film's_change": {"furthest_move": "O by 1.53 Å", "move_over_0.5_Å": "3 O and 2 Zn", "bonds_broken": "2 In–O and 2 Zn–O", "bonds_made": "4 Zn–O"}, "saddle": {"its_unstable_mode_moves_most": "O", "moving_O's_metals": "Zn at 1.90 Å (4 O), Zn at 1.93 Å (5 O), In at 2.04 Å (5 O), Zn at 2.41 Å (5 O)", "atoms_within_3.5_Å_of_the_moving_O_xyz": "O 0.00 0.00 0.00; Zn 0.71 -0.26 1.74; Zn 1.39 0.28 -1.30; In -1.94 -0.10 -0.64; Zn -0.50 2.36 0.12; O 0.64 2.09 -1.61; O -2.15 1.47 0.88; O 2.94 0.26 -0.10; O -0.71 -1.58 2.46; O -1.65 -1.44 -2.35; O 0.73 1.27 2.86; O 1.81 -1.66 -2.09; O 1.95 -1.76 1.92; O -3.10 -1.47 0.31; In 0.35 -3.13 1.41", "imaginary_wavenumber_cm⁻¹": 100}, "end": {"it_is": "an oxide ion", "its_anions": [{"atom": "O", "its_metals_(and_how_many_O_each_has)": "Zn at 1.99 Å (4 O), Zn at 2.07 Å (5 O), Zn at 2.18 Å (5 O), In at 2.21 Å (6 O)", "Bader_charge_e": -1.29}]}, "end_over_the_start_eV": {"r²SCAN": 0.65, "HSE06": 0.58, "DD-PBE0": 0.58, "HISS": 0.58, "HSE06, relaxed": 0.59}, "barrier_eV": {"r²SCAN": 0.91, "HSE06": 0.88, "DD-PBE0": 0.88, "HISS": 0.96, "HSE06, relaxed": 0.88}, "barrier's_range_across_methods": {"eV": 0.08, "percent_of_their_mean": 9}, "zero-point_change_eV": -0.03, "rates": {"100 °C": {"prefactor_THz": 18.0, "log10_of_the_rate_per_second": {"r²SCAN": 0.9, "HSE06": 1.4, "DD-PBE0": 1.3, "HISS": 0.3, "HSE06, relaxed": 1.4}, "range_in_decades": 1.1}, "250 °C": {"prefactor_THz": 17.0, "log10_of_the_rate_per_second": {"r²SCAN": 4.4, "HSE06": 4.8, "DD-PBE0": 4.7, "HISS": 4.0, "HSE06, relaxed": 4.8}, "range_in_decades": 0.8}, "400 °C": {"prefactor_THz": 17.0, "log10_of_the_rate_per_second": {"r²SCAN": 6.4, "HSE06": 6.7, "DD-PBE0": 6.6, "HISS": 6.0, "HSE06, relaxed": 6.6}, "range_in_decades": 0.6}}}, {"hop": "the spare oxide ion moves on", "the_spare's_place_moves,_whichever_O_takes_it,_by_Å": 3.91, "saddles_on_the_way": 2, "film's_change": {"furthest_move": "O by 2.17 Å", "move_over_0.5_Å": "4 O and 1 Zn", "bonds_broken": "5 In–O and 1 Zn–O", "bonds_made": "5 In–O and 1 Zn–O"}, "saddle": {"its_unstable_mode_moves_most": "O", "moving_O's_metals": "In at 2.08 Å (6 O), In at 2.15 Å (6 O)", "atoms_within_3.5_Å_of_the_moving_O_xyz": "O 0.00 0.00 0.00; In 0.54 1.20 1.62; In -0.30 0.18 -2.12; O 1.03 -1.52 -1.93; In -1.81 -1.93 0.32; In 2.59 -0.44 -0.61; O -1.79 -1.44 -1.82; O 2.55 0.05 1.54; O -1.47 1.63 2.22; O 0.21 -0.30 3.29; O 1.00 3.12 0.56; O -2.11 1.30 -2.27", "imaginary_wavenumber_cm⁻¹": 129}, "end": {"it_is": "an oxide ion", "its_anions": [{"atom": "O", "its_metals_(and_how_many_O_each_has)": "Zn at 1.92 Å (4 O), In at 2.14 Å (6 O), In at 2.23 Å (6 O)", "Bader_charge_e": -1.28}]}, "end_over_the_start_eV": {"r²SCAN": 0.88, "HSE06": 1.0, "DD-PBE0": 1.0, "HISS": 1.09, "HSE06, relaxed": 1.02}, "barrier_eV": {"r²SCAN": 1.05, "HSE06": 1.18, "DD-PBE0": 1.19, "HISS": 1.3, "HSE06, relaxed": 1.2}, "barrier's_range_across_methods": {"eV": 0.25, "percent_of_their_mean": 21}, "zero-point_change_eV": -0.04, "rates": {"100 °C": {"prefactor_THz": 17.0, "log10_of_the_rate_per_second": {"r²SCAN": -1.0, "HSE06": -2.8, "DD-PBE0": -2.8, "HISS": -4.3, "HSE06, relaxed": -3.0}, "range_in_decades": 3.3}, "250 °C": {"prefactor_THz": 15.0, "log10_of_the_rate_per_second": {"r²SCAN": 3.0, "HSE06": 1.8, "DD-PBE0": 1.7, "HISS": 0.7, "HSE06, relaxed": 1.6}, "range_in_decades": 2.4}, "400 °C": {"prefactor_THz": 14.0, "log10_of_the_rate_per_second": {"r²SCAN": 5.3, "HSE06": 4.3, "DD-PBE0": 4.3, "HISS": 3.4, "HSE06, relaxed": 4.1}, "range_in_decades": 1.9}}}], "barriers_of_the_other_hops_that_were_found,_in_r²SCAN_at_the_lower_cutoff_eV": [1.37, 2.09]}, {"charge": "0", "start": {"it_is": "a peroxide ion", "bonds": ["O–O at 1.474 Å"], "its_anions": [{"atom": "O", "its_metals_(and_how_many_O_each_has)": "In at 2.15 Å (6 O), In at 2.20 Å (5 O)", "Bader_charge_e": -0.71}, {"atom": "O", "its_metals_(and_how_many_O_each_has)": "Zn at 2.02 Å (5 O), In at 2.14 Å (6 O)", "Bader_charge_e": -0.71}]}, "other_charges'_lowest_forms,_with_electrons_at_the_conduction_edge": {"−1": {"away_Å": 2.8, "over_this_start,_with_that_move_but_no_barrier_eV": {"HSE06, relaxed": -0.26}}, "−2": {"away_Å": 2.8, "over_this_start,_with_that_move_but_no_barrier_eV": {"r²SCAN": -1.4, "HSE06": -1.6, "DD-PBE0": -2.24, "HISS": -2.41, "HSE06, relaxed": -1.69}}}, "search": "36 relaxations at neighbouring places, 13 NEBs and 16 saddles, some of which may be the same", "hops": [{"hop": "the O–O bond passes to another pair of O", "saddles_on_the_way": 2, "film's_change": {"furthest_move": "O by 1.69 Å", "move_over_0.5_Å": "2 O", "bonds_broken": "3 In–O", "bonds_made": "3 In–O"}, "saddle": {"its_unstable_mode_moves_most": "O", "bonds": ["O–O at 1.862 Å", "O–O at 2.017 Å"], "its_anions": [{"atom": "O", "its_metals_(and_how_many_O_each_has)": "Zn at 1.94 Å (4 O), Zn at 1.99 Å (4 O), In at 2.15 Å (6 O)", "Bader_charge_e": -1.0}, {"atom": "O", "its_metals_(and_how_many_O_each_has)": "In at 2.14 Å (6 O), In at 2.46 Å (6 O)", "Bader_charge_e": -0.64}, {"atom": "O", "its_metals_(and_how_many_O_each_has)": "Zn at 1.95 Å (5 O), In at 2.12 Å (6 O), In at 2.20 Å (5 O)", "Bader_charge_e": -1.08}], "moving_O's_metals": "In at 2.14 Å (6 O), In at 2.46 Å (6 O)", "atoms_within_3.5_Å_of_the_moving_O_xyz": "O 0.00 0.00 0.00; O 0.11 1.20 1.42; O -0.47 -1.31 -1.46; In 1.89 -0.84 0.53; In -1.99 0.86 1.15; O -2.36 1.10 -0.94; Zn 1.38 2.34 0.50; O -1.70 -1.20 1.86; O 2.67 1.01 -0.01; In -1.82 -2.24 0.00; O 0.88 -2.80 0.88; Zn -1.85 -0.36 -2.47; In -1.10 2.41 -1.84; Zn 0.01 -2.14 2.47; O 2.32 -1.93 -1.27; O 1.59 -0.93 2.73; O 0.87 3.00 -1.36; Zn 0.83 0.79 3.23; Zn 2.28 1.85 -1.91", "imaginary_wavenumber_cm⁻¹": 326}, "end": {"it_is": "a peroxide ion", "bonds": ["O–O at 1.526 Å"], "its_anions": [{"atom": "O", "its_metals_(and_how_many_O_each_has)": "Zn at 1.99 Å (4 O), Zn at 2.01 Å (4 O), In at 2.30 Å (6 O)", "Bader_charge_e": -0.79}, {"atom": "O", "its_metals_(and_how_many_O_each_has)": "In at 2.15 Å (6 O), In at 2.32 Å (6 O)", "Bader_charge_e": -0.67}]}, "end_over_the_start_eV": {"r²SCAN": 1.01, "HSE06": 1.04, "DD-PBE0": 1.04, "HISS": 1.04, "HSE06, relaxed": 1.02}, "barrier_eV": {"r²SCAN": 1.31, "HSE06": 1.66, "DD-PBE0": 1.68, "HISS": 1.93, "HSE06, relaxed": 1.66}, "barrier's_range_across_methods": {"eV": 0.61, "percent_of_their_mean": 37}, "zero-point_change_eV": -0.04, "rates": {"100 °C": {"prefactor_THz": 21.0, "log10_of_the_rate_per_second": {"r²SCAN": -4.4, "HSE06": -9.1, "DD-PBE0": -9.4, "HISS": -12.7, "HSE06, relaxed": -9.1}, "range_in_decades": 8.3}, "250 °C": {"prefactor_THz": 18.0, "log10_of_the_rate_per_second": {"r²SCAN": 0.6, "HSE06": -2.7, "DD-PBE0": -3.0, "HISS": -5.3, "HSE06, relaxed": -2.8}, "range_in_decades": 5.9}, "400 °C": {"prefactor_THz": 16.0, "log10_of_the_rate_per_second": {"r²SCAN": 3.4, "HSE06": 0.8, "DD-PBE0": 0.6, "HISS": -1.2, "HSE06, relaxed": 0.8}, "range_in_decades": 4.6}}}], "barriers_of_the_other_hops_that_were_found,_in_r²SCAN_at_the_lower_cutoff_eV": [1.39, 1.48, 1.55, 1.69, 1.86, 1.87, 2.06], "notes": ["In r²SCAN, HSE06, DD-PBE0, HISS and relaxed HSE06, another charge's lowest form lies under the top of every hop that was found, so it may sooner change its charge in a film that has free electrons. Doing so in place may take more."]}], "note_on_the_runs": "A run of rough relaxations has up to four, with the time of all and the steps of the longest.", "run_times": ["rough r²SCAN relaxations of a search, in our DFT code, 15 runs (169 atoms): 414 to 1,776 s each on 4 vCPUs (AMD EPYC, Intel Xeon).", "rough r²SCAN bands, with their saddles and descents, in our DFT code, 32 runs (169 atoms): 316 to 3,791 s each on 4 vCPUs (AMD EPYC, Intel Xeon).", "r²SCAN saddle search and single point, in our DFT code, 3 runs (169 atoms): 349 to 1,437 s each on 8 vCPUs (Intel Xeon).", "single points in HSE06, DD-PBE0, HISS, with the search for lower states, in our DFT code, 2 runs (169 atoms): 1,093 to 2,551 s each on 16 vCPUs (Intel Xeon).", "HSE06 saddle search and single point, in our DFT code (169 atoms): 905 s on 16 vCPUs (AMD EPYC).", "r²SCAN relaxation and single point, in our DFT code, 3 runs (169 atoms): 524 to 828 s each on 8 vCPUs (Intel Xeon).", "HSE06 relaxation and single point, in our DFT code, 3 runs (169 atoms): 23 to 36 s each on one H100.", "the whole cell's rough r²SCAN force constants, by finite differences, in our DFT code, 6 runs (169 atoms): 182 to 231 s each on one H100.", "single points in HSE06, DD-PBE0, HISS, with the search for lower states, in our DFT code, 4 runs (169 atoms): 41 to 53 s each on one H100.", "HSE06 saddle search and single point, in our DFT code, 2 runs (169 atoms): 33 to 39 s each on one H100.", "single points in r²SCAN, HSE06, DD-PBE0, HISS, with the search for lower states, in our DFT code, 2 runs (169 atoms): 44 to 56 s each on one H100."]}